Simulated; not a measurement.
{"formula": "Mg3Ga2Cr12Se24", "space_group": "I-4m2", "property": "effective masses", "method": {"name": "r²SCAN without spin–orbit coupling or phonons, as the bare bands' conductivity masses, averaged over each edge's carriers at 300 K", "program": "The DFT code and BoltzTraP2 26.3.1", "known_error": "We have no test on magnets or on bands as narrow as its holes', whose masses depend strongly on the functional, and whose real carriers often hop as small polarons."}, "notes": ["A carrier's mass is the harmonic mean over directions.", "The distance to the next band is the least at one k-point, among the states within 0.1 eV of the edge.", "A density-of-states mass is that of one band with both spins which would hold as many carriers.", "Spin–orbit coupling splits a degenerate valence top, and can make the holes' density-of-states mass lighter.", "The moments are held in their order, which a real crystal may have lost at 300 K. Another order, even of nearly the same energy, can halve or double a heavy mass.", "The calculated cell is nearly 3 copies of a smaller one. That folds the bands, so the next band can be the same one, brought from another wavevector.", "The remaining notes are on the crystal's structure and ground state.", "r²SCAN can choose the wrong magnetic order, or give one to a crystal that really has none."], "caution": "Some of these results are doubtful; see the notes after them.", "structure": {"cell": {"a": 7.51, "c": 31.829}, "sites": [["Mg", "2a", 0, 0, 0], ["Mg", "4f", 0, 0.5, 0.084], ["Ga", "4e", 0, 0, 0.3301], ["Cr", "8i", 0.2353, 0, 0.7919], ["Cr", "8i", 0.248, 0, 0.1287], ["Cr", "8i", 0.2483, 0, 0.4574], ["Se", "8i", 0.2239, 0, 0.8703], ["Se", "8i", 0.2278, 0, 0.5372], ["Se", "8i", 0.2325, 0, 0.2068], ["Se", "8i", 0.265, 0, 0.376], ["Se", "8i", 0.2704, 0, 0.7115], ["Se", "8i", 0.2747, 0, 0.0476]], "relaxed_in": "r²SCAN", "starting_structure": "a guess, made by putting other elements into another crystal's structure, and relaxing or resizing it with learned potentials"}, "values": {"electron_mass_mₑ": 0.36, "electron_masses_by_direction_mₑ": {"in the ab plane": 0.32, "along c": 0.47}, "electron_density_of_states_mass_mₑ": 0.21, "effective_density_of_conduction_states_at_300_K_per_cm3": 2.5e+18, "distance_to_the_next_conduction_band_of_its_spin_eV": 0.65, "distance_to_the_conduction_bottom_of_the_other_spin_eV": 0.13, "hole_mass_mₑ": 4.7, "hole_masses_by_direction_mₑ": {"in the ab plane": 3.3, "along c": 37}, "hole_density_of_states_mass_mₑ": 4.2, "effective_density_of_valence_states_at_300_K_per_cm3": 2.2e+20, "distance_to_the_next_valence_band_of_its_spin_eV": 0.0, "distance_to_the_valence_top_of_the_other_spin_eV": 0.25}, "ground_state": {"method": "r²SCAN", "program": "dft", "energy_above_hull_meV_per_atom": 2, "magnetic_order": "ferromagnetic"}, "notes_on_the_results": {"notes": ["Two bands of one spin meet at the valence top, to within 5 meV.", "The gap of these bands, 0.61 eV, is well under HSE06's, 1.09, but HSE06 can overstate the gaps of such compounds, so either may be the nearer.", "The remaining notes are on the crystal's structure and ground state.", "The gap depends on the magnetic order: on the k-points of the final runs in r²SCAN, an order with opposed spins at +1.6 meV per Cr has a gap about 0.3 eV wider than the given order's.", "Without a U, the gap in r²SCAN of a compound with moments on an open d shell can be several times too narrow."]}, "run_times": {"this_property": ["r²SCAN single point with band energies, 8 runs (41 atoms, 72 k-points, spin-polarised): from 2.6 min (bands at 12 k-points) to 24 min (bands at 160 k-points) on 16 vCPUs (Intel Xeon), summing to 89 min.", "BoltzTraP2, band interpolation and Boltzmann transport (41 atoms, 18 bands, 208 irreducible k-points): 5 s on 4 vCPUs (AMD EPYC).", "Together these used 24 vCPU-hours."]}}